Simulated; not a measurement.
{"formula": "LaPtGa2Si", "space_group": "I4mm", "property": "orbital make-up of the electronic states", "method": {"name": "r²SCAN, with Löwdin's projections of the states", "program": "our DFT code", "known_error": "In our tests on 61 crystals, our DFT code and VASP agreed within 0.05 eV on a centre and 1 point on a share nine times in ten, but another choice of orbitals often changes a share by 10 to 60% of itself, and typically moves a centre by 0.1 eV, or by 0.3 for an early metal's d and 0.7 for a metal's p."}, "notes": ["Our DFT code projects the states on free atoms' orbitals, made orthogonal by Löwdin's method, and our own script averages over energy, so counts and shares are approximate.", "A shell's centre is the mean energy of the middle 80% of its filled states, over all its element's atoms, and its marks are the means around their 10% and 90% points. Its count includes its share of the bonds, so a formally empty shell has one too.", "Energies are from the Fermi level, and states are counted down to −12 eV, or −17 for La 5d, Ga 4s, Ga 4p and Si 3p. A shell may have gaps between its marks, so its centre is a mean and needn't be a level. Weight in a distant band can pull a mark far out, and the centre too.", "Densities of states are of both spins, and are converged to about 5%, except beside narrow peaks and in dips. Those at the Fermi level are averaged over about 0.1 eV, so beside a steep edge they take in its tail.", "The rest of the states lies in shells that aren't named, such as most elements' outer s, or in no orbital, as between the atoms. Most metals' empty p shells aren't projected on, so their neighbours' counts and shares take in part of that weight.", "The d shell of La is wide enough to take in part of the neighbours' states, so its weight in the filled states and at the Fermi level can be too high.", "The f shell of La is empty in the free atom, so its count is mixed in from other states, and its weight in the filled states and at the Fermi level depends much on the projection.", "These states are calculated without spin–orbit coupling, which would split Pt 5d."], "values": {"filled_shells": {"La 5d": {"electrons_per_atom": 2.2, "centre_eV": -2.79, "lower_mark_eV": -7.7, "upper_mark_eV": -0.4}, "La 4f": {"electrons_per_atom": 0.2, "centre_eV": -1.81, "lower_mark_eV": -5.4, "upper_mark_eV": -0.3}, "Pt 5d": {"electrons_per_atom": 8.9, "centre_eV": -3.98, "lower_mark_eV": -5.7, "upper_mark_eV": -2.3}, "Ga 4s": {"electrons_per_atom": 1.1, "centre_eV": -6.56, "lower_mark_eV": -9.9, "upper_mark_eV": -1.8}, "Ga 4p": {"electrons_per_atom": 2.0, "centre_eV": -3.56, "lower_mark_eV": -8.5, "upper_mark_eV": -0.6}, "Si 3p": {"electrons_per_atom": 2.7, "centre_eV": -3.32, "lower_mark_eV": -7.1, "upper_mark_eV": -1.0}}, "states_at_the_fermi_level_per_eV_per_atom": 0.28, "mean_states_per_eV_per_atom_in_ranges_from_the_fermi_level": {"−1.5 to 0 eV": 0.42, "−0.3 to 0 eV": 0.32, "0 to 0.3 eV": 0.29, "0 to 1.5 eV": 0.31}, "shares_at_the_fermi_level_percent": {"Ga 4p": 30, "La 5d": 25, "Si 3p": 14, "Pt 5d": 9, "Ga 4s": 8, "La 4f": 5, "the rest": 8}, "states_at_the_fermi_level_per_eV_per_atom_of_its_element": {"La 5d": 0.35, "La 4f": 0.076, "Pt 5d": 0.13, "Ga 4s": 0.057, "Ga 4p": 0.21, "Si 3p": 0.2}}, "structure": {"cell": {"a": 4.332, "c": 10.399}, "sites": [["La", "2a", 0, 0, 0], ["Pt", "2a", 0, 0, 0.3558], ["Ga", "4b", 0, 0.5, 0.2358], ["Si", "2a", 0, 0, 0.581]], "relaxed_in": "r²SCAN", "starting_structure": "a guess, made by putting other elements into another crystal's structure, and relaxing or resizing it with learned potentials"}, "ground_state": {"method": "r²SCAN", "program": "our DFT code", "energy_above_hull_meV_per_atom": 0, "magnetic_order": "none"}, "notes_on_the_results": {"notes": ["Within 1.5 eV of the Fermi level the density of states, per eV and atom and averaged over about 0.1 eV, is highest (0.49) at the lower end of that range. Within 1.5 eV of the Fermi level it is lowest (0.26) at +0.95 eV."]}, "run_times": {"this_property": ["Our DFT code, r²SCAN single point with density of states (5 atoms, 9×9×9 k-mesh, 17×17×17 k-mesh for the density of states): 73 s on 4 vCPUs (AMD EPYC)."]}}